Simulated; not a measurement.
{"material": "P2₁/c La₂SiO₅(100) on Ia-3 Lu₂O₃(100)", "family": "junctions of semiconductors and insulators", "design": {"substrate": "Lu2O3", "film": "La2SiO5", "fit": 1}, "method": "One abrupt interface between two stoichiometric slabs in vacuum, at 0 K, with the film strained to the substrate. Indices are on the axes of each space group's standard setting. Each crystal was relaxed beforehand in r²SCAN+rVV10 in VASP. The learned potential PET-MAD ranked its faces and endings, and with D3 chose the arrangement, and but for magnetic metals and some other magnets set the film's thinning and inner displacements and each slab's far face, which DFT holds as they are. r²SCAN+rVV10 in our DFT code (PAW, 480 eV, dipole correction) relaxed up to 6 Å on each side of the interface, and the same atoms of each slab alone, for up to three pairs of endings. The values are those of the pair with the highest work of separation less the cost of its two cuts, which is the potential's less what the bare slabs gain in DFT. Band edges are those of the unstrained bulk crystals in HSE06, plus any spin–orbit shift from r²SCAN in VASP, lined up by the atoms' potentials in each slab's middle, and followed to the interface along any field there.", "check_against_measurements": {"summary": "The valence offsets were compared with published measurements on 103 pairs, whatever face was measured, and the conduction offsets on 40, many of them derived from measured gaps. They were 0.91 and 0.93 eV off (root mean square). Half of the valence offsets were within 0.38 eV, but 19 missed by over 1 eV, and the worst by 3.9 eV. Sorted afterwards, those with a face that is said to be made neutral by a partly filled plane, or with a warning of a field, did no better than predicting no change, and those with a gap of over 6 eV were about 1.2 eV off. The work and the dipole are unchecked. About a fifth of the library was added after this comparison: most of its magnets, ordered alloys and semimetals, every crystal of over 24 atoms, and those with Pr, Nd or a noble gas.", "properties": {"valence offset": {"bar": "missed, with a mean error in a change of 0.92 eV, against a bar of 0.35 and 1.76 for predicting no change", "least_change_taken_as_resolved": "0.95 eV"}, "conduction offset": {"bar": "missed, with a mean error in a change of 0.70 eV, against a bar of 0.35 and 1.42 for predicting no change", "least_change_taken_as_resolved": "0.95 eV"}}}, "warnings": ["The 4f electrons of Lu are held in the core, as for a trivalent atom, by pslibrary's PAW files with an added f projector that was set by agreement with VASP.", "Only those faces of Lu₂O₃ that have small cells were tried, so it may have one of lower energy.", "Only those faces of La₂SiO₅ that have small cells were tried, so it may have one of lower energy.", "Nothing tests how far the two crystals would react in time, or whether this interface could be grown. Other faces, endings or oxygen contents can give very different values."], "caution": "Some of these results are doubtful; see the notes after them.", "substrate": {"formula": "Lu2O3", "space_group": "Ia-3", "face": "(100)", "cells_in_the_ending": 1, "outer_planes_before_relaxing": "O₂, Lu₂ at 1.2 Å, Lu₂ at 1.6 Å, O₆ at 2.4 Å (the cut goes through a plane of O₈, and leaves it partly filled, with O₂)", "on_the_relaxed_bare_face": "each element's outermost atom lies at a depth of 0.0 Å for O and 1.1 Å for Lu", "hse06_gap_eV": 5.72, "r2scan_rvv10_gap_without_spin_orbit_coupling_eV": 4.64, "spin_orbit_coupling_included": true, "bare_ionisation_energy_eV": 7.8, "bare_electron_affinity_eV": 2.09}, "film": {"formula": "La2SiO5", "space_group": "P2_1/c", "face": "(100)", "cells_in_the_ending": 1, "outer_planes_before_relaxing": "La₂O₂, O₂ at 0.4 Å, Si₂O₂ at 1.0 Å, O₄ at 2.6 Å", "on_the_relaxed_bare_face": "each element's outermost atom lies at a depth of 0.0 Å for O, 0.1 Å for La and 0.7 Å for Si", "note": "The lattice lengths are the unstrained crystal's, and the bare levels the strained film's.", "hse06_gap_eV": 6.24, "r2scan_rvv10_gap_without_spin_orbit_coupling_eV": 5.07, "spin_orbit_coupling_included": true, "bare_ionisation_energy_eV": 6.13, "bare_electron_affinity_eV": -0.12}, "fit": "2 cells of La₂SiO₅(100) on 1 of Lu₂O₃(100), with [011] along [001], in 104.8 Å² and 352 atoms; the film is strained by +3.3% and −3.5% in the plane and +0.4% along its normal", "values": {"valence_offset_eV": -0.32, "conduction_offset_eV": 0.2, "work_of_separation_J_per_m2": 2.22, "shortest_distance_across_A": 2.23, "interface_dipole_eV": -2.0, "alignment": "straddling (type I), with the lower conduction edge in Lu₂O₃ and the higher valence edge in Lu₂O₃"}, "standard_errors": {}, "definitions": {"valence_offset_eV": "The film's valence edge less the substrate's.", "conduction_offset_eV": "The film's conduction edge less the substrate's.", "work_of_separation_J_per_m2": "The energy to part the interface into two relaxed slabs, with the film still strained.", "shortest_distance_across_A": "The shortest distance between an atom of the substrate and one of the film.", "interface_dipole_eV": "How far joining raises the film's levels against the substrate's, from where a common vacuum level puts them."}, "search": ["the learned potential PET-MAD, with D3's dispersion, relaxed 96 placings of 2 pairs of endings, and has a work of separation of 2.25 J/m² for this one", "Lu₂O₃ ends, before relaxing and in one cell of its face, in O₂, Lu₂ at 1.2 Å, Lu₂ at 1.6 Å, O₆ at 2.4 Å (the cut goes through a plane of O₈, and leaves it partly filled, with O₂)", "La₂SiO₅ ends, before relaxing and in one cell of its face, in La₂O₂, O₂ at 0.4 Å, Si₂O₂ at 1.0 Å, O₄ at 2.6 Å"], "other_endings": ["in the same DFT with Lu₂O₃ ending in O, Lu₂ at 1.2 Å, Lu₂ at 1.6 Å, O₇ at 2.4 Å (the cut goes through a plane of O₈, and leaves it partly filled, with O), which ranks 0.30 J/m² behind: valence offset −0.49 eV, conduction offset +0.03 eV, dipole −0.25 eV and work of separation 1.99 J/m², with a bare ionisation energy of 5.88 eV for Lu₂O₃ and O–Lu nearest across (its joined cell's furthest atom, of O, moved 3.49 Å; less sure, for states deep in a bare slab's gap and a rearranged joined cell)"], "bonding": "shortest distance across 2.23 Å (La–O, the film's atom first); contacts within 1.17 times their covalent radii and 0.7 Å of both atoms' shortest: La–O 6.7 per nm² at 2.23–3.19 Å, O–Lu 9.5 per nm² at 2.26–2.63 Å", "structure": {"cell_A": [[10.239, 0.0, 0.0], [0.0, 10.239, 0.0], [0.0, 0.0, 60.48]], "symbols": "O O Lu Lu Lu Lu O O O O O O O O O O Lu Lu Lu Lu Lu Lu Lu Lu O O O O O O O O O O O O Lu Lu Lu Lu Lu Lu Lu Lu O O O O O O O O O O O O Lu Lu Lu Lu Lu Lu Lu Lu O O O O O O O O O O O O Lu Lu Lu Lu Lu Lu Lu Lu O O O O O O O O O O O O Lu Lu Lu Lu Lu Lu Lu Lu O O O O O O O O O O O O Lu Lu Lu Lu Lu Lu Lu Lu O O O O O O O O O O O O Lu Lu Lu Lu Lu Lu Lu Lu O O O O O O O O O O Lu Lu Lu Lu O O O O La La O O Si Si O O O O O O La La La La O O O O O O Si Si O O La La O O O O La La O O Si Si O O O O O O La La La La O O O O O O Si Si O O La La O O O O La La O O Si Si O O O O O O La La La La O O O O O O Si Si O O La La O O O O La La O O Si Si O O O O O O La La La La O O O O O O Si Si O O La La O O O O La La O O Si Si O O O O O O La La La La O O O O O O Si Si O O La La O O O O La La O O Si Si O O O O O O La La La La O O O O O O Si Si O O La La O O", "substrate_atoms": 160, "positions_from_the_learned_potential_A": [[8.83, 6.4, 6.63], [6.52, 3.85, 6.63], [5.66, 2.55, 7.86], [9.7, 7.69, 7.87], [2.56, 0.0, 8.26], [7.68, 5.13, 7.77], [1.32, 8.5, 8.65], [9.05, 3.71, 8.92], [6.3, 6.54, 8.92], [3.8, 1.75, 8.65], [8.67, 9.15, 8.94], [6.69, 1.09, 8.94], [6.23, 3.75, 9.47], [1.27, 1.06, 9.43], [9.13, 6.49, 9.47], [3.85, 9.19, 9.43], [7.54, 7.77, 10.16], [7.82, 2.48, 10.16], [2.59, 2.45, 10.36], [2.53, 7.8, 10.36], [5.23, 0.36, 10.27], [9.99, 4.84, 10.39], [10.13, 9.89, 10.27], [5.37, 5.4, 10.39], [9.19, 1.2, 11.35], [3.98, 3.89, 11.31], [6.17, 9.04, 11.35], [1.14, 6.35, 11.31], [3.57, 1.12, 11.64], [1.54, 9.12, 11.64], [6.74, 6.27, 11.72], [8.62, 3.98, 11.72], [3.92, 6.67, 11.6], [6.39, 1.57, 11.78], [8.97, 8.68, 11.78], [1.2, 3.57, 11.6], [2.56, 5.12, 12.5], [7.68, 0.0, 12.57], [9.9, 2.55, 12.88], [0.3, 7.68, 12.88], [5.46, 7.69, 12.88], [4.81, 2.56, 12.88], [7.68, 5.12, 13.27], [2.56, 0.0, 13.23], [6.35, 3.56, 14.02], [3.89, 8.68, 14.02], [1.23, 1.56, 14.02], [9.01, 6.68, 14.02], [6.68, 9.13, 14.14], [8.68, 1.11, 14.14], [3.56, 4.01, 14.14], [1.56, 6.23, 14.14], [1.11, 9.01, 14.47], [6.23, 6.35, 14.47], [4.01, 1.23, 14.47], [9.13, 3.89, 14.47], [2.56, 2.56, 15.47], [2.56, 7.68, 15.47], [7.68, 7.68, 15.47], [7.68, 2.56, 15.47], [0.0, 5.46, 15.47], [5.12, 9.9, 15.47], [5.12, 4.78, 15.47], [0.0, 0.34, 15.47], [4.01, 6.35, 16.47], [9.13, 9.01, 16.47], [1.11, 3.89, 16.47], [6.23, 1.23, 16.47], [8.68, 6.23, 16.8], [6.68, 4.01, 16.8], [1.56, 1.11, 16.8], [3.56, 9.13, 16.8], [9.01, 1.56, 16.92], [1.23, 6.68, 16.92], [3.89, 3.56, 16.92], [6.35, 8.68, 16.92], [7.68, 0.0, 17.69], [2.56, 5.12, 17.69], [4.78, 7.68, 18.03], [5.46, 2.56, 18.03], [0.34, 2.56, 18.03], [9.9, 7.68, 18.03], [2.56, 0.0, 18.37], [7.68, 5.12, 18.37], [1.23, 8.68, 19.14], [9.01, 3.56, 19.14], [6.35, 6.68, 19.14], [3.89, 1.56, 19.14], [1.56, 4.01, 19.26], [3.56, 6.23, 19.26], [8.68, 9.13, 19.26], [6.68, 1.11, 19.26], [6.23, 3.89, 19.59], [1.11, 1.23, 19.59], [9.13, 6.35, 19.59], [4.01, 9.01, 19.59], [7.68, 7.68, 20.59], [7.68, 2.56, 20.59], [2.56, 2.56, 20.59], [2.56, 7.68, 20.59], [5.12, 0.34, 20.59], [0.0, 4.78, 20.59], [0.0, 9.9, 20.59], [5.12, 5.46, 20.59], [9.13, 1.23, 21.59], [4.01, 3.89, 21.59], [6.23, 9.01, 21.59], [1.11, 6.35, 21.59], [3.56, 1.11, 21.92], [1.56, 9.13, 21.92], [6.68, 6.23, 21.92], [8.68, 4.01, 21.92], [3.89, 6.68, 22.04], [6.35, 1.56, 22.04], [9.01, 8.68, 22.04], [1.23, 3.56, 22.04], [2.56, 5.12, 22.88], [7.68, 0.0, 22.77], [9.95, 2.55, 23.16], [0.35, 7.66, 23.18], [5.41, 7.69, 23.17], [4.77, 2.57, 23.17], [7.68, 5.13, 23.51], [2.56, 10.24, 23.5], [6.31, 3.63, 24.36], [3.83, 8.65, 24.36], [1.28, 1.57, 24.33], [9.06, 6.63, 24.4], [6.71, 9.15, 24.37], [8.64, 1.1, 24.36], [3.52, 3.95, 24.43], [1.6, 6.28, 24.45], [1.03, 9.04, 24.71], [6.26, 6.42, 24.7], [4.08, 1.18, 24.7], [9.11, 3.84, 24.68], [2.73, 2.42, 25.89], [2.39, 7.81, 25.92], [7.75, 7.83, 25.64], [7.63, 2.45, 25.61], [0.04, 5.33, 25.79], [5.11, 9.87, 25.77], [5.07, 4.9, 25.76], [10.22, 0.35, 25.75], [3.81, 6.39, 26.62], [9.11, 9.1, 26.9], [1.35, 3.86, 26.6], [6.25, 1.17, 26.76], [1.37, 1.1, 27.22], [3.77, 9.13, 27.34], [8.91, 1.62, 27.02], [1.05, 6.63, 27.29], [4.06, 3.6, 27.32], [6.47, 8.66, 27.03], [7.63, 0.09, 27.97], [2.57, 5.14, 27.88], [5.16, 7.42, 28.05], [0.1, 2.75, 28.03], [9.21, 4.6, 27.59], [6.2, 5.53, 27.5], [3.87, 1.12, 53.85], [1.06, 9.05, 53.85], [5.58, 9.76, 53.8], [4.58, 5.64, 53.8], [3.74, 8.23, 53.75], [8.17, 8.92, 53.77], [2.97, 2.27, 53.2], [2.21, 8.14, 53.19], [7.08, 1.37, 53.18], [6.44, 7.14, 53.18], [3.32, 2.23, 51.55], [2.16, 8.48, 51.54], [5.65, 9.64, 51.55], [4.46, 5.69, 51.55], [7.36, 1.01, 50.69], [6.08, 7.42, 50.7], [3.68, 0.0, 50.38], [5.06, 3.74, 50.37], [5.38, 1.56, 49.49], [1.51, 0.32, 49.51], [7.68, 9.13, 49.47], [3.98, 7.76, 49.49], [3.91, 9.81, 47.93], [4.62, 4.03, 47.92], [8.1, 8.99, 47.9], [3.83, 8.16, 47.91], [2.33, 7.83, 47.35], [2.75, 2.36, 47.32], [5.15, 1.55, 47.09], [1.52, 0.08, 47.1], [7.32, 10.01, 46.93], [4.91, 7.46, 46.95], [5.91, 3.32, 45.31], [3.2, 0.75, 45.28], [2.97, 6.65, 45.14], [6.59, 8.13, 45.13], [5.77, 0.38, 44.89], [5.36, 5.85, 44.91], [5.13, 4.34, 44.34], [4.28, 0.04, 44.32], [4.2, 8.64, 44.3], [8.61, 9.29, 44.31], [0.41, 9.35, 42.75], [4.15, 0.43, 42.73], [7.87, 1.52, 42.73], [6.59, 7.93, 42.72], [4.38, 8.26, 41.84], [8.22, 9.54, 41.86], [5.89, 2.11, 41.57], [2.05, 0.83, 41.55], [2.4, 8.85, 40.68], [3.68, 2.45, 40.69], [4.74, 6.14, 40.66], [6.13, 9.94, 40.67], [6.07, 1.73, 39.11], [1.66, 1.08, 39.09], [5.14, 6.03, 39.07], [5.99, 0.09, 39.08], [4.5, 9.99, 38.52], [4.91, 4.52, 38.49], [2.19, 8.83, 38.27], [3.68, 2.24, 38.27], [4.37, 7.05, 38.1], [7.07, 9.63, 38.12], [2.95, 0.37, 36.48], [5.36, 2.91, 36.45], [5.13, 8.82, 36.31], [8.76, 0.06, 36.31], [2.81, 7.66, 36.06], [7.52, 8.02, 36.08], [2.17, 1.39, 35.51], [6.44, 2.21, 35.49], [6.37, 0.56, 35.48], [5.65, 6.34, 35.49], [2.59, 1.25, 33.93], [6.3, 2.61, 33.92], [4.89, 8.8, 33.91], [8.78, 10.03, 33.88], [6.54, 0.16, 33.05], [5.27, 6.56, 33.03], [2.94, 9.4, 32.73], [4.25, 2.98, 32.72], [4.57, 0.72, 31.79], [0.7, 9.75, 31.79], [6.97, 8.27, 31.93], [3.12, 6.99, 31.93], [3.13, 8.93, 30.23], [3.85, 3.15, 30.25], [7.16, 8.16, 30.31], [2.8, 7.32, 30.37], [6.68, 1.79, 29.59], [1.98, 1.42, 29.88], [4.39, 0.65, 29.42], [0.74, 9.66, 29.41], [6.2, 9.23, 29.57], [3.72, 6.35, 29.44], [8.99, 6.24, 53.85], [6.18, 3.93, 53.85], [0.46, 4.64, 53.8], [9.7, 0.52, 53.8], [8.86, 3.11, 53.75], [3.05, 3.8, 53.77], [8.09, 7.39, 53.2], [7.33, 3.02, 53.19], [1.96, 6.49, 53.18], [1.32, 2.02, 53.18], [8.44, 7.35, 51.55], [7.28, 3.37, 51.54], [0.53, 4.52, 51.55], [9.58, 0.57, 51.55], [2.24, 6.13, 50.69], [0.96, 2.3, 50.7], [8.8, 5.12, 50.38], [10.18, 8.86, 50.37], [0.26, 6.68, 49.49], [6.63, 5.44, 49.51], [2.56, 4.01, 49.47], [9.1, 2.64, 49.49], [9.03, 4.69, 47.93], [9.74, 9.15, 47.92], [2.98, 3.87, 47.9], [8.95, 3.04, 47.91], [7.45, 2.71, 47.35], [7.87, 7.48, 47.32], [0.03, 6.67, 47.09], [6.64, 5.2, 47.1], [2.2, 4.89, 46.93], [10.03, 2.34, 46.95], [0.79, 8.44, 45.31], [8.32, 5.87, 45.28], [8.09, 1.53, 45.14], [1.47, 3.01, 45.13], [0.65, 5.5, 44.89], [0.24, 0.73, 44.91], [0.01, 9.46, 44.34], [9.4, 5.16, 44.32], [9.32, 3.52, 44.3], [3.49, 4.17, 44.31], [5.53, 4.23, 42.75], [9.27, 5.55, 42.73], [2.75, 6.64, 42.73], [1.47, 2.81, 42.72], [9.5, 3.14, 41.84], [3.1, 4.42, 41.86], [0.77, 7.23, 41.57], [7.17, 5.95, 41.55], [7.52, 3.73, 40.68], [8.8, 7.57, 40.69], [9.86, 1.02, 40.66], [1.01, 4.82, 40.67], [0.95, 6.85, 39.11], [6.78, 6.2, 39.09], [0.03, 0.91, 39.07], [0.87, 5.21, 39.08], [9.62, 4.87, 38.52], [10.03, 9.64, 38.49], [7.31, 3.71, 38.27], [8.8, 7.36, 38.27], [9.49, 1.93, 38.1], [1.95, 4.51, 38.12], [8.07, 5.49, 36.48], [0.24, 8.03, 36.45], [0.01, 3.7, 36.31], [3.64, 5.17, 36.31], [7.93, 2.54, 36.06], [2.4, 2.9, 36.08], [7.29, 6.51, 35.51], [1.32, 7.33, 35.49], [1.25, 5.68, 35.48], [0.53, 1.22, 35.49], [7.71, 6.36, 33.94], [1.17, 7.74, 33.92], [10.03, 3.67, 33.9], [3.64, 4.93, 33.89], [1.4, 5.29, 33.02], [0.11, 1.45, 33.04], [8.05, 4.27, 32.69], [9.38, 8.09, 32.62], [9.61, 5.85, 31.82], [5.85, 4.59, 31.83], [1.84, 3.16, 31.91], [8.16, 1.81, 31.9], [8.32, 3.74, 30.19], [8.76, 8.45, 30.03], [2.23, 2.95, 30.35], [8.11, 2.12, 30.3], [1.22, 7.21, 30.07], [6.82, 6.68, 29.78], [9.48, 5.97, 29.33], [5.89, 4.29, 29.34], [1.37, 4.02, 29.46], [9.29, 1.25, 29.58]], "relaxed_positions_A": [[8.83, 6.4, 6.63], [6.52, 3.85, 6.63], [5.66, 2.55, 7.86], [9.7, 7.69, 7.87], [2.56, 0.0, 8.26], [7.68, 5.13, 7.77], [1.32, 8.5, 8.65], [9.05, 3.71, 8.92], [6.3, 6.54, 8.92], [3.8, 1.75, 8.65], [8.67, 9.15, 8.94], [6.69, 1.09, 8.94], [6.23, 3.75, 9.47], [1.27, 1.06, 9.43], [9.13, 6.49, 9.47], [3.85, 9.19, 9.43], [7.54, 7.77, 10.16], [7.82, 2.48, 10.16], [2.59, 2.45, 10.36], [2.53, 7.8, 10.36], [5.23, 0.36, 10.27], [9.99, 4.84, 10.39], [10.13, 9.89, 10.27], [5.37, 5.4, 10.39], [9.19, 1.2, 11.35], [3.98, 3.89, 11.31], [6.17, 9.04, 11.35], [1.14, 6.35, 11.31], [3.57, 1.12, 11.64], [1.54, 9.12, 11.64], [6.74, 6.27, 11.72], [8.62, 3.98, 11.72], [3.92, 6.67, 11.6], [6.39, 1.57, 11.78], [8.97, 8.68, 11.78], [1.2, 3.57, 11.6], [2.56, 5.12, 12.5], [7.68, 0.0, 12.57], [9.9, 2.55, 12.88], [0.3, 7.68, 12.88], [5.46, 7.69, 12.88], [4.81, 2.56, 12.88], [7.68, 5.12, 13.27], [2.56, 0.0, 13.23], [6.35, 3.56, 14.02], [3.89, 8.68, 14.02], [1.23, 1.56, 14.02], [9.01, 6.68, 14.02], [6.68, 9.13, 14.14], [8.68, 1.11, 14.14], [3.56, 4.01, 14.14], [1.56, 6.23, 14.14], [1.11, 9.01, 14.47], [6.23, 6.35, 14.47], [4.01, 1.23, 14.47], [9.13, 3.89, 14.47], [2.56, 2.56, 15.47], [2.56, 7.68, 15.47], [7.68, 7.68, 15.47], [7.68, 2.56, 15.47], [0.0, 5.46, 15.47], [5.12, 9.9, 15.47], [5.12, 4.78, 15.47], [0.0, 0.34, 15.47], [4.01, 6.35, 16.47], [9.13, 9.01, 16.47], [1.11, 3.89, 16.47], [6.23, 1.23, 16.47], [8.68, 6.23, 16.8], [6.68, 4.01, 16.8], [1.56, 1.11, 16.8], [3.56, 9.13, 16.8], [9.01, 1.56, 16.92], [1.23, 6.68, 16.92], [3.89, 3.56, 16.92], [6.35, 8.68, 16.92], [7.68, 0.0, 17.69], [2.56, 5.12, 17.69], [4.78, 7.68, 18.03], [5.46, 2.56, 18.03], [0.34, 2.56, 18.03], [9.9, 7.68, 18.03], [2.56, 0.0, 18.37], [7.68, 5.12, 18.37], [1.23, 8.68, 19.14], [9.01, 3.56, 19.14], [6.35, 6.68, 19.14], [3.89, 1.56, 19.14], [1.56, 4.01, 19.26], [3.56, 6.23, 19.26], [8.68, 9.13, 19.26], [6.68, 1.11, 19.26], [6.23, 3.89, 19.59], [1.11, 1.23, 19.59], [9.13, 6.35, 19.59], [4.01, 9.01, 19.59], [7.68, 7.68, 20.59], [7.68, 2.56, 20.59], [2.56, 2.56, 20.59], [2.56, 7.68, 20.59], [5.12, 0.34, 20.59], [0.0, 4.78, 20.59], [0.0, 9.9, 20.59], [5.12, 5.46, 20.59], [9.13, 1.23, 21.59], [4.01, 3.89, 21.59], [6.23, 9.01, 21.59], [1.11, 6.35, 21.59], [3.56, 1.11, 21.92], [1.56, 9.13, 21.92], [6.68, 6.23, 21.92], [8.68, 4.01, 21.92], [3.89, 6.68, 22.04], [6.35, 1.56, 22.04], [9.01, 8.68, 22.04], [1.23, 3.56, 22.04], [2.56, 5.12, 22.85], [7.68, 0.0, 22.74], [9.94, 2.55, 23.14], [0.36, 7.66, 23.16], [5.43, 7.69, 23.15], [4.76, 2.57, 23.16], [7.68, 5.13, 23.51], [2.56, 10.24, 23.49], [6.31, 3.63, 24.34], [3.85, 8.66, 24.32], [1.27, 1.56, 24.3], [9.06, 6.63, 24.38], [6.71, 9.15, 24.32], [8.65, 1.1, 24.31], [3.53, 3.95, 24.39], [1.59, 6.28, 24.4], [1.05, 9.04, 24.69], [6.27, 6.43, 24.68], [4.06, 1.18, 24.68], [9.1, 3.84, 24.66], [2.71, 2.45, 25.82], [2.42, 7.78, 25.85], [7.75, 7.85, 25.58], [7.64, 2.43, 25.56], [0.05, 5.33, 25.75], [5.11, 9.86, 25.72], [5.07, 4.89, 25.73], [10.22, 0.36, 25.7], [3.82, 6.38, 26.56], [9.1, 9.13, 26.83], [1.35, 3.87, 26.54], [6.27, 1.14, 26.69], [1.36, 1.13, 27.14], [3.78, 9.09, 27.26], [8.91, 1.63, 26.96], [1.08, 6.62, 27.21], [4.02, 3.6, 27.25], [6.47, 8.65, 26.98], [7.63, 0.09, 27.89], [2.57, 5.14, 27.81], [5.15, 7.41, 27.98], [0.11, 2.75, 27.95], [9.24, 4.61, 27.54], [6.17, 5.52, 27.45], [3.87, 1.12, 53.82], [1.06, 9.05, 53.82], [5.58, 9.77, 53.77], [4.58, 5.64, 53.77], [3.74, 8.23, 53.72], [8.16, 8.92, 53.74], [2.96, 2.27, 53.17], [2.2, 8.14, 53.16], [7.08, 1.38, 53.15], [6.44, 7.14, 53.15], [3.32, 2.23, 51.52], [2.15, 8.49, 51.51], [5.65, 9.65, 51.52], [4.45, 5.7, 51.52], [7.36, 1.01, 50.66], [6.08, 7.42, 50.67], [3.68, 0.0, 50.35], [5.06, 3.75, 50.34], [5.38, 1.56, 49.46], [1.5, 0.32, 49.48], [7.68, 9.13, 49.44], [3.98, 7.76, 49.46], [3.9, 9.81, 47.9], [4.62, 4.04, 47.89], [8.1, 8.99, 47.87], [3.83, 8.17, 47.88], [2.33, 7.83, 47.32], [2.75, 2.36, 47.29], [5.14, 1.55, 47.06], [1.51, 0.08, 47.07], [7.32, 10.01, 46.9], [4.9, 7.47, 46.92], [5.9, 3.33, 45.28], [3.19, 0.75, 45.25], [2.97, 6.66, 45.11], [6.59, 8.13, 45.1], [5.77, 0.38, 44.86], [5.36, 5.86, 44.88], [5.13, 4.35, 44.31], [4.28, 0.05, 44.29], [4.2, 8.64, 44.27], [8.61, 9.3, 44.28], [0.41, 9.36, 42.72], [4.14, 0.43, 42.7], [7.87, 1.52, 42.7], [6.59, 7.93, 42.69], [4.38, 8.26, 41.81], [8.22, 9.55, 41.83], [5.89, 2.11, 41.54], [2.05, 0.83, 41.52], [2.4, 8.85, 40.65], [3.68, 2.45, 40.66], [4.74, 6.14, 40.63], [6.13, 9.94, 40.64], [6.07, 1.73, 39.08], [1.66, 1.08, 39.06], [5.14, 6.03, 39.04], [5.99, 0.09, 39.05], [4.49, 10.0, 38.49], [4.91, 4.52, 38.46], [2.19, 8.84, 38.24], [3.68, 2.25, 38.24], [4.36, 7.05, 38.07], [7.07, 9.63, 38.09], [2.95, 0.37, 36.45], [5.36, 2.91, 36.42], [5.13, 8.82, 36.28], [8.75, 0.06, 36.28], [2.81, 7.66, 36.03], [7.52, 8.02, 36.05], [2.17, 1.39, 35.48], [6.44, 2.21, 35.46], [6.36, 0.57, 35.45], [5.65, 6.34, 35.46], [2.58, 1.25, 33.9], [6.3, 2.61, 33.89], [4.88, 8.81, 33.87], [8.78, 10.04, 33.85], [6.54, 0.16, 33.01], [5.26, 6.57, 33.0], [2.94, 9.4, 32.67], [4.25, 2.98, 32.68], [4.58, 0.72, 31.75], [0.69, 9.76, 31.75], [6.96, 8.29, 31.88], [3.13, 6.98, 31.87], [3.14, 8.93, 30.16], [3.85, 3.16, 30.21], [7.16, 8.18, 30.26], [2.81, 7.32, 30.31], [6.68, 1.8, 29.52], [1.99, 1.42, 29.84], [4.4, 0.65, 29.37], [0.73, 9.66, 29.36], [6.22, 9.27, 29.49], [3.71, 6.35, 29.36], [8.99, 6.24, 53.82], [6.18, 3.93, 53.82], [0.46, 4.65, 53.77], [9.7, 0.52, 53.77], [8.86, 3.11, 53.72], [3.04, 3.8, 53.74], [8.08, 7.39, 53.17], [7.32, 3.02, 53.16], [1.96, 6.49, 53.15], [1.32, 2.02, 53.15], [8.44, 7.35, 51.52], [7.27, 3.37, 51.51], [0.53, 4.53, 51.52], [9.57, 0.58, 51.52], [2.24, 6.13, 50.66], [0.96, 2.3, 50.67], [8.8, 5.12, 50.35], [10.18, 8.87, 50.34], [0.26, 6.68, 49.46], [6.62, 5.44, 49.48], [2.56, 4.01, 49.44], [9.1, 2.64, 49.46], [9.02, 4.69, 47.9], [9.74, 9.16, 47.89], [2.98, 3.87, 47.87], [8.95, 3.05, 47.88], [7.45, 2.71, 47.32], [7.87, 7.48, 47.29], [0.02, 6.67, 47.06], [6.63, 5.2, 47.07], [2.2, 4.89, 46.9], [10.02, 2.35, 46.92], [0.78, 8.45, 45.28], [8.31, 5.87, 45.25], [8.09, 1.54, 45.11], [1.47, 3.01, 45.1], [0.65, 5.5, 44.86], [0.24, 0.74, 44.88], [0.01, 9.47, 44.31], [9.39, 5.17, 44.29], [9.32, 3.52, 44.27], [3.49, 4.18, 44.28], [5.53, 4.24, 42.72], [9.26, 5.55, 42.7], [2.75, 6.64, 42.7], [1.47, 2.81, 42.69], [9.5, 3.14, 41.81], [3.1, 4.43, 41.83], [0.77, 7.23, 41.54], [7.17, 5.95, 41.52], [7.52, 3.73, 40.65], [8.8, 7.57, 40.66], [9.86, 1.02, 40.63], [1.01, 4.82, 40.64], [0.95, 6.85, 39.08], [6.78, 6.2, 39.06], [0.02, 0.91, 39.04], [0.87, 5.21, 39.05], [9.61, 4.88, 38.49], [10.03, 9.64, 38.46], [7.31, 3.72, 38.24], [8.8, 7.36, 38.24], [9.48, 1.93, 38.07], [1.95, 4.51, 38.09], [8.07, 5.49, 36.45], [0.24, 8.03, 36.42], [0.01, 3.7, 36.28], [3.63, 5.18, 36.28], [7.93, 2.54, 36.03], [2.4, 2.9, 36.05], [7.29, 6.51, 35.48], [1.32, 7.33, 35.46], [1.24, 5.69, 35.45], [0.53, 1.22, 35.46], [7.7, 6.37, 33.9], [1.17, 7.74, 33.88], [10.02, 3.68, 33.87], [3.64, 4.93, 33.86], [1.4, 5.3, 33.0], [0.11, 1.45, 33.01], [8.05, 4.27, 32.66], [9.37, 8.1, 32.58], [9.63, 5.84, 31.8], [5.84, 4.6, 31.81], [1.82, 3.17, 31.86], [8.16, 1.8, 31.85], [8.3, 3.76, 30.16], [8.76, 8.44, 29.98], [2.22, 2.95, 30.29], [8.11, 2.13, 30.25], [1.22, 7.22, 30.01], [6.77, 6.7, 29.73], [9.5, 5.95, 29.3], [5.87, 4.32, 29.31], [1.37, 4.01, 29.38], [9.29, 1.28, 29.51]], "largest_force_eV_per_A": 0.076}, "notes_on_the_results": {"known_limit": "Where our DFT code holds a lanthanide's 4f shell in the core, it uses pslibrary's PAW files with an added f projector. That projector was set by agreement with VASP, so a repeat in VASP isn't wholly independent. ", "warnings": ["Alone, the slab of Lu₂O₃ has states deep in its gap, as a face that isn't fully reconstructed does. Its bare levels, the dipole and the work may therefore be far from a real surface's, and so may the line-up where the crystals hardly bond.", "The joined cell has rearranged, moving an atom of O in Lu₂O₃ by 3.4 Å, and another search could end elsewhere."]}, "run_times": ["structure search with the learned potential PET-MAD and D3 (352 atoms): 2,038 s on 16 vCPUs (AMD EPYC).", "r²SCAN+rVV10 potentials and edges of a bulk crystal in our DFT code (40 atoms): 13 s on 16 vCPUs (AMD EPYC).", "HSE06 band edges of a bulk crystal in our DFT code (40 atoms): 102 s on 60 vCPUs (AMD EPYC).", "r²SCAN+rVV10 potentials and edges of a bulk crystal in our DFT code (32 atoms): 19 s on 16 vCPUs (Intel Xeon).", "HSE06 band edges of a bulk crystal in our DFT code (32 atoms): 12 s on 60 vCPUs (AMD EPYC).", "r²SCAN+rVV10 relaxation of a slab in our DFT code, 5 runs (160 to 352 atoms): 1,217 to 22,627 s each on 16 vCPUs (Intel Xeon).", "r²SCAN+rVV10 single point of a slab in our DFT code, 4 runs (160 to 352 atoms): 237 to 5,226 s each on 16 vCPUs (AMD EPYC, Intel Xeon).", "r²SCAN+rVV10 relaxation of a slab in our DFT code (192 atoms): 149 s on 16 vCPUs (Intel Xeon).", "r²SCAN+rVV10 single point of a slab in our DFT code (192 atoms): 84 s on 16 vCPUs (Intel Xeon)."]}